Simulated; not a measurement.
{"formula": "Ca2RhRuO6", "space_group": "P2_1/c", "property": "effective masses", "method": {"name": "r²SCAN without spin–orbit coupling or phonons, as the bare bands' conductivity masses, averaged over each edge's carriers at 300 K", "program": "The DFT code and BoltzTraP2 26.3.1", "known_error": "We have no test on magnets, whose masses depend strongly on the functional."}, "notes": ["A carrier's mass is the harmonic mean over directions.", "The distance to the next band is the least at one k-point, among the states within 0.1 eV of the edge.", "A density-of-states mass is that of one band with both spins which would hold as many carriers.", "The moments are held in their order, which a real crystal may have lost at 300 K. Another order, even of nearly the same energy, can halve or double a heavy mass.", "Coordinates of k are in the reciprocal axes of the conventional cell.", "The remaining notes are on the crystal's structure and ground state.", "r²SCAN can choose the wrong magnetic order, or give one to a crystal that really has none."], "caution": "Some of these results are doubtful; see the notes after them.", "values": {"electron_mass_mₑ": 0.52, "electron_masses_by_direction_mₑ": {"at 21° from [101]": 0.45, "along b": 0.54, "at 14° from [10−1]": 0.59}, "electron_density_of_states_mass_mₑ": 0.94, "effective_density_of_conduction_states_at_300_K_per_cm3": 2.3e+19, "conduction_bottom_at": "near k = (0.22, 0.21, −0.25)", "distance_to_the_next_conduction_band_of_its_spin_eV": 0.0, "distance_to_the_conduction_bottom_of_the_other_spin_eV": 1.1, "hole_mass_mₑ": 2.5, "hole_masses_by_direction_mₑ": {"at 13° from the normal to the ab plane": 2.0, "at 13° from a": 2.8, "along b": 3.0}, "hole_density_of_states_mass_mₑ": 4.1, "effective_density_of_valence_states_at_300_K_per_cm3": 2.1e+20, "valence_top_at": "Γ", "distance_to_the_next_valence_band_of_its_spin_eV": 0.0, "distance_to_the_valence_top_of_the_other_spin_eV": 0.01}, "structure": {"cell": {"a": 5.335, "b": 5.548, "c": 9.29, "beta": 124.59}, "sites": [["Ca", "4e", 0.2317, 0.0624, 0.7487], ["Rh", "2a", 0, 0, 0], ["Ru", "2d", 0.5, 0, 0.5], ["O", "4e", 0.151, 0.1944, 0.4515], ["O", "4e", 0.2571, 0.706, 0.448], ["O", "4e", 0.354, 0.0282, 0.2541]], "relaxed_in": "r²SCAN", "starting_structure": "a guess, made by putting other elements into another crystal's structure, and relaxing or resizing it with learned potentials"}, "ground_state": {"method": "r²SCAN", "program": "dft", "energy_above_hull_meV_per_atom": 0, "magnetic_order": "ferromagnetic"}, "notes_on_the_results": {"notes": ["HSE06 puts the valence top near k = (0, 0.24, 0), so the holes' masses may differ from these.", "The gap of these bands, 0.18 eV, is well under HSE06's, 1.19, but HSE06 can overstate the gaps of such compounds, so either may be the nearer.", "The real crystal may be a metal, without these band edges.", "The remaining notes are on the crystal's structure and ground state.", "Without a U, the gap in r²SCAN of a compound with moments on an open d shell can be several times too narrow.", "The ground state leaves out spin–orbit coupling, which is strong on Ru, and can change or remove the moments, and with them the order and any gap."]}, "run_times": {"this_property": ["r²SCAN single point with band energies, 7 runs (20 atoms, 192 k-points, spin-polarised): from 18 s (bands at 1 k-point) to 69 s (bands at 320 k-points) on 16 vCPUs (AMD EPYC), summing to 4.7 min.", "BoltzTraP2, band interpolation and Boltzmann transport (20 atoms, 15 bands, 640 irreducible k-points): 36 s on 4 vCPUs (AMD EPYC).", "Together these used 78 vCPU-minutes."]}}